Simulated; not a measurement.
{"property": "segregation of a dopant, solute or vacancy to a planar fault", "host": "GaSb", "host_structure": "zinc-blende", "fault": "antiphase boundary on (1 1 0)", "guest": "a vacancy of Sb, at a charge of +1", "series": ["Guests on sites of Sb at the antiphase boundary on (1 1 0) in zinc-blende GaSb"], "definition": "A segregation energy is that of the cell with the guest at a site, less that with it at the reference, 7.6 Å from the fault's middle. A negative one means that the fault binds the guest. The two elements change places across the boundary, so that as built like atoms bond, as many of each. The cell has a uniform background of opposite charge, and no free carriers. The record is for this charge alone, which needn't be the stable one.", "method": "r²SCAN in VASP 6.6.1, with plane waves and PAW, in a fixed periodic cell of 128 sites, in which the faults lie 17 Å apart and the guest 10.6 Å from its images. The learned potential PET-MAD, which knows no charge, relaxed 12 starts, with the guest or its neighbours pushed off each site. r²SCAN relaxed every atom, from each ideal site and from a form off it, shaken and without symmetry. It took the PAW files Sb_GW and Ga, and our own optimiser moved the atoms. Any Bader charges are critic2's, on VASP's grid, and any moments are within the PAW spheres. The plane waves had a cutoff of 350 eV, with Gaussian smearing of 0.01 eV, and energies are taken to zero width. The k-mesh was 2×2×1, shifted off Γ. Each final structure was run with and without spin, unless it had closed shells and a gap of over 0.4 eV, and the lower state kept. HSE06 and PBEsol repeated the main sites as single points on r²SCAN's structures, at 350 and 350 eV. The structures were scaled by 0.999 for PBEsol, which brings the pure host to that functional's own volume. HSE06 began from r²SCAN's spin, at the one k-point (¼, ¼, ¼) and with a coarser grid for the orbitals, and its energies add r²SCAN's change from those to its own mesh and grid. There is no spin–orbit coupling, and no vibration or temperature. Neighbours are listed out to 3.24 Å, or to 1.22 times the nearest one's distance if that is more. The clean fault's and the perfect crystal's values are from smaller cells, with their own meshes and cutoffs. VASP's warning BRMIX is harmless where it comes from starting a charged cell with neutral atoms' densities.", "known_errors": "No segregation energy has been checked against a measurement. Wider or longer cells moved ten guests' energies by 0.003 eV (3%) on average, and at most by 0.019. A search with about three times the starts, and harder shakes, changed one of 32 cases drawn at random by over 0.01 eV: an interstitial H, by 0.08. None of those guests had a lone pair. Any checks and tests that are quoted were made in another program, our DFT code, on like cells. On 33 cases in semiconductors, the two programs' segregation energies differed on average by 0.005 eV (2%) in r²SCAN and 0.004 (2%) in HSE06, and at most by 0.04 of 1.5 eV.", "segregation_energy_on_the_site_nearest_the_fault's_middle_eV": {"r2SCAN": -0.74, "HSE06": -0.84, "PBEsol": -0.545}, "agreement": "The methods agree on the sign. They span 0.295, or 42% of their mean size.", "sites": [{"height_ang": -1.17, "segregation_energy_eV": {"r2SCAN": -0.74, "HSE06": -0.84, "PBEsol": -0.545}, "r2SCAN": {"without_the_guest": {"neighbours_ang": "3 Ga at 2.671, 1 Sb at 2.836"}, "neighbours_ang": "1 Sb at 2.274, 2 Ga at 2.997, 1 Ga at 3.074", "gap_on_a_mesh_that_misses_the_band_edges_eV": 0.67}}, {"height_ang": -3.25, "segregation_energy_eV": {"r2SCAN": -0.03, "HSE06": -0.025, "PBEsol": -0.036}, "r2SCAN": {"without_the_guest": {"neighbours_ang": "3 Ga at 2.652, 1 Ga at 2.670"}, "neighbours_ang": "1 Ga at 2.082, 1 Ga at 2.111, 1 Ga at 3.071, 1 Ga at 3.088", "gap_on_a_mesh_that_misses_the_band_edges_eV": 0.34}}, {"height_ang": -5.43, "segregation_energy_eV": {"r2SCAN": -0.016}, "r2SCAN": {"without_the_guest": {"neighbours_ang": "4 Ga at 2.656"}, "neighbours_ang": "1 Ga at 2.029, 1 Ga at 2.113, 1 Ga at 3.092, 1 Ga at 3.100", "gap_on_a_mesh_that_misses_the_band_edges_eV": 0.47}}, {"height_ang": -7.6, "role": "the reference", "stands_at_eV": 0.0, "r2SCAN": {"without_the_guest": {"neighbours_ang": "4 Ga at 2.655"}, "neighbours_ang": "1 Ga at 2.058, 1 Ga at 2.068, 2 Ga at 3.102", "gap_on_a_mesh_that_misses_the_band_edges_eV": 0.55}}], "clean_fault_r2SCAN": {"energy_mJ_per_m2": 201, "expansion_along_the_normal_ang": 0.016, "volume_for_each_site_ang3": 28.86}, "perfect_crystal_r2SCAN": {"space_group": "F-43m (216)", "unstrained_cell_to_which_the_indices_refer": {"a_ang": 6.133, "b_ang": 6.133, "c_ang": 6.133, "alpha": 90.0, "beta": 90.0, "gamma": 90.0}, "bulk_modulus_at_fixed_shape_and_sites_GPa": 54, "unstrained_gap_on_its_own_denser_mesh_eV": 0.44}, "structures_r2SCAN": {"about": "The atoms are those nearest the guest, in Å from it, with z along the fault's normal.", "cell_ang": [[8.673, -6.133, 0.0], [8.673, 6.133, 0.0], [0.0, 0.0, 34.724]], "at_a_height_of_-1.17_ang": ["Sb 0.001 1.238 1.907", "Ga -2.427 -1.732 0.280", "Ga 2.430 -1.732 0.281", "Ga 0.001 1.889 -2.425", "Sb -2.154 -2.940 -2.071", "Sb 2.155 -2.940 -2.071", "Ga -1.986 3.005 2.185", "Ga 1.988 3.005 2.185", "Sb 0.000 0.047 -4.279", "Ga 0.001 0.087 4.307", "Ga -2.136 -3.003 2.329", "Ga 2.140 -3.004 2.330", "Sb -4.384 0.033 0.041", "Sb 4.386 0.033 0.041", "Sb -2.216 3.214 -2.041", "Sb 2.217 3.214 -2.041"], "at_the_reference": ["Ga -0.001 1.429 1.481", "Ga 0.000 1.444 -1.481", "Ga -2.533 -1.789 0.004", "Ga 2.536 -1.789 0.005", "Sb 0.001 0.087 -3.998", "Sb -0.001 0.107 4.013", "Sb -2.106 3.044 -2.116", "Sb 2.103 3.041 2.123", "Sb -2.105 3.041 2.123", "Sb 2.109 3.044 -2.115", "Sb -4.343 0.084 0.002", "Sb 4.345 0.084 0.003", "Sb -2.161 -3.094 -2.216", "Sb 2.162 -3.093 -2.217", "Sb 2.161 -3.095 2.225", "Sb -2.161 -3.095 2.225"]}, "run_times": ["r²SCAN relaxation of the perfect crystal, in VASP (2 atoms): 129 s on 16 vCPUs (AMD EPYC).", "a search of a boundary's structures on the learned potential PET-MAD (32 atoms): 47 s on 16 vCPUs (AMD EPYC).", "r²SCAN relaxation of a fault, with single points of it and of the perfect crystal, in VASP (32 atoms): 2,581 s on 32 vCPUs (AMD EPYC).", "a search of a guest's sites and forms on the learned potential PET-MAD (128 atoms): 46 s on 16 vCPUs (Intel Xeon).", "r²SCAN runs of the wide cell without a guest, in VASP, 2 runs (128 atoms): 486 to 2,312 s each on 32 vCPUs (AMD EPYC, Intel Xeon).", "r²SCAN relaxation and single point of a guest at one site, in VASP, 8 runs (127 atoms): 1,320 to 4,504 s each on 32 vCPUs (AMD EPYC, Intel Xeon).", "HSE06 single points on r²SCAN's structures, in VASP, 3 runs (127 atoms): 1,006 to 1,030 s each on 32 vCPUs (AMD EPYC, Intel Xeon).", "PBEsol search for the perfect crystal's volume, in VASP (2 atoms): 32 s on 16 vCPUs (AMD EPYC).", "PBEsol single points on r²SCAN's structures, in VASP, 3 runs (127 atoms): 154 to 591 s each on 32 vCPUs (AMD EPYC, Intel Xeon)."]}